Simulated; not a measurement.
{"material": "I4₁md NbP(101) on Pmn2₁ AgCu₂PS₄(110)", "family": "metals on semiconductors and insulators", "design": {"substrate": "AgCu2PS4", "film": "NbP", "fit": 1}, "method": "One abrupt interface between two stoichiometric slabs in vacuum, at 0 K, with the film strained to the substrate. Indices are on the axes of each space group's standard setting. Each crystal was relaxed beforehand in r²SCAN+rVV10 in VASP. The learned potential PET-MAD ranked its faces and endings, and with D3 chose the arrangement, and but for magnetic metals and some other magnets set the film's thinning and inner displacements and each slab's far face, which DFT holds as they are. r²SCAN+rVV10 in our DFT code (PAW, 480 eV, dipole correction) relaxed up to 6 Å on each side of the interface, and the same atoms of each slab alone, for up to three pairs of endings. The values are those of the pair with the highest work of separation less the cost of its two cuts, which is the potential's less what the bare slabs gain in DFT. Band edges are those of the unstrained bulk crystals in HSE06, plus any spin–orbit shift from r²SCAN in VASP, lined up by the atoms' potentials in each slab's middle, and followed to the interface along any field there.", "check_against_measurements": {"summary": "The barriers were compared with published measurements on 249 pairs, whatever face was measured and with a pair's two barriers related by its measured gap, and were 0.45 eV off for electrons and 0.53 for holes (root mean square), with the largest misses on wide gaps. Their differences between two substrates under one metal beat predicting none, though for electrons only narrowly without the gaps of over 5 eV, but those between two metals on one substrate didn't: they were 0.44 eV off against 0.38, though 70% of those measured at 0.2 eV or more had the right sign. The works were compared with those of 62 pairs, mostly from liquid drops on ceramics or glass and then raised by 28% (the median by which the solid metals' calculated surface energies exceed their liquids' measured surface tensions), and were 0.76 J/m² too high on average, most of all on nitrides, SiC and diamond, and their differences were worse than predicting none (1.04 against 0.54 J/m²). The dipole is unchecked. Where two metals' barriers were calculated to differ by 0.65 eV or more, the measured difference was typically a third of that, so a ranking of metals is the calculation's, and may not hold in real contacts. The 25 electron barriers that were calculated at 0.6 eV or less, with 1.5 eV or more for holes, were 0.5 eV too low on average. About a fifth of the library was added after this comparison: most of its magnets, ordered alloys and semimetals, every crystal of over 24 atoms, and those with Pr, Nd or a noble gas. Eleven electron barriers with those metals, seven of them Cr's, were then 0.77 eV off, or 0.43 without Cr on BN, which was 2.2 eV too low. Three more were stopped unfinished.", "properties": {"electron barrier": {"bar": "missed, with an error in a change of substrate of 0.63 eV, against a bar of 0.40 and 1.31 for predicting no change", "least_change_taken_as_resolved": "0.65 eV"}, "hole barrier": {"bar": "missed, with an error in a change of substrate of 0.80 eV, against a bar of 0.40 and 1.71 for predicting no change", "least_change_taken_as_resolved": "0.8 eV"}}, "failed": {"a barrier's change between two metals on one substrate": "an error of 0.44 eV, against a bar of 0.40 and 0.38 for predicting no change", "work of separation": "an error in a change of 1.04 J/m², against a bar of 0.45 and 0.54 for predicting no change"}}, "known_limit": "Against measurements of liquid metals on crystals with a gap, this method's works of separation did worse than predicting no change. They are those of ideal, clean faces, and can be many times the measured ones, above all on diamond, SiC and nitrides.", "warnings": ["Nothing tests how far the two crystals would react in time, or whether this interface could be grown. Other faces, endings or oxygen contents can give very different values."], "caution": "Some of these results are doubtful; see the notes after them.", "substrate": {"formula": "AgCu2PS4", "space_group": "Pmn2_1", "lattice_lengths_A": [7.581, 6.244, 6.148], "face": "(110)", "cells_in_the_ending": 1, "outer_planes_before_relaxing": "AgS, CuS at 0.4 Å, CuS at 1.2 Å, PS at 1.7 Å", "on_the_relaxed_bare_face": "each element's outermost atom lies at a depth of 0.0 Å for S, 0.5 Å for Ag, 1.0 Å for Cu and 1.6 Å for P", "hse06_gap_eV": 2.49, "r2scan_rvv10_gap_without_spin_orbit_coupling_eV": 1.58, "spin_orbit_coupling_included": true, "bare_ionisation_energy_eV": 5.73, "bare_electron_affinity_eV": 3.24}, "film": {"formula": "NbP", "space_group": "I4_1md", "lattice_lengths_A": [3.334, 3.334, 11.399], "face": "(101)", "cells_in_the_ending": 1, "outer_planes_before_relaxing": "P, Nb at 0.5 Å, Nb at 1.3 Å, P at 2.4 Å", "on_the_relaxed_bare_face": "each element's outermost atom lies at a depth of 0.0 Å for P and 0.5 Å for Nb", "note": "The lattice lengths are the unstrained crystal's, and the bare levels the strained film's.", "bare_work_function_eV": 4.54}, "fit": "6 cells of NbP(101) on 2 of AgCu₂PS₄(110), with [010] along [1-10], in 120.8 Å² and 224 atoms; the film is strained by +3.5% and −1.8% in the plane and −0.3% along its normal", "values": {"electron_barrier_eV": 1.81, "hole_barrier_eV": 0.69, "work_of_separation_J_per_m2": 1.76, "shortest_distance_across_A": 2.19, "interface_dipole_eV": -0.5}, "standard_errors": {"electron_barrier_eV": 0.2, "hole_barrier_eV": 0.2, "interface_dipole_eV": 0.2}, "definitions": {"electron_barrier_eV": "The substrate's conduction edge less the Fermi level.", "hole_barrier_eV": "The Fermi level less the substrate's valence edge.", "work_of_separation_J_per_m2": "The energy to part the interface into two relaxed slabs, with the film still strained.", "shortest_distance_across_A": "The shortest distance between an atom of the substrate and one of the film.", "interface_dipole_eV": "How far joining raises the film's levels against the substrate's, from where a common vacuum level puts them.", "standard_errors": "Rough allowances for tied endings, a field in a slab, charge in r²SCAN's bands or a semimetal's gap on the k-mesh. They aren't statistical, and leave out the method's own error."}, "search": ["the learned potential PET-MAD, with D3's dispersion, relaxed 32 placings of 2 pairs of endings, and has a work of separation of 1.80 J/m² for this one", "AgCu₂PS₄ ends, before relaxing and in one cell of its face, in AgS, CuS at 0.4 Å, CuS at 1.2 Å, PS at 1.7 Å", "NbP ends, before relaxing and in one cell of its face, in P, Nb at 0.5 Å, Nb at 1.3 Å, P at 2.4 Å"], "other_endings": ["in the same DFT with NbP ending in P, P at 0.8 Å, Nb at 1.3 Å, Nb at 2.1 Å, which ranks 1.26 J/m² behind: electron barrier 1.47 eV, hole barrier 1.02 eV, dipole +0.72 eV and work of separation 0.66 J/m², with a bare work function of 5.43 eV for NbP and P–S nearest across (its joined cell's furthest atom, of Ag, moved 1.30 Å; less sure, for a rearranged joined cell)"], "bonding": "shortest distance across 2.19 Å (P–Cu, the film's atom first); contacts within 1.17 times their covalent radii and 0.7 Å of both atoms' shortest: P–Cu 5.0 per nm² at 2.19–2.70 Å, P–Ag 0.8 per nm² at 2.37 Å, Nb–S 9.1 per nm² at 2.43–3.02 Å, Nb–Cu 0.8 per nm² at 2.81 Å, Nb–Ag 3.3 per nm² at 2.81–2.92 Å", "structure": {"cell_A": [[0.0, 9.822, 0.0], [-12.296, 0.0, 0.0], [0.0, 0.0, 44.8]], "symbols": "Ag S Cu S Cu S P S S P S Cu S Cu S Ag Ag S Cu S Cu S P S S P S Cu S Cu S Ag Ag S Cu S Cu S P S S P S Cu S Cu S Ag Ag S Cu S Cu S P S S P S Cu S Cu S Ag Ag S Cu S Cu S P S S P S Cu S Cu S Ag Ag S Cu S Cu S P S S P S Cu S Cu S Ag Ag S Cu S Cu S P S S P S Cu S Cu S Ag Ag S Cu S Cu S P S S P S Cu S Cu S Ag P Nb Nb P P Nb Nb P P Nb Nb P P Nb Nb P P Nb Nb P P Nb Nb P P Nb Nb P P Nb Nb P P Nb Nb P P Nb Nb P P Nb Nb P P Nb Nb P P Nb Nb P P Nb Nb P P Nb Nb P P Nb Nb P P Nb Nb P P Nb Nb P P Nb Nb P P Nb Nb P P Nb Nb P P Nb Nb P P Nb Nb P P Nb Nb P", "substrate_atoms": 128, "positions_from_the_learned_potential_A": [[-5.79, 7.02, 7.12], [-3.5, 6.42, 6.56], [-3.03, 8.34, 7.58], [-0.96, 9.1, 7.08], [-5.87, 3.31, 8.52], [-3.8, 3.35, 7.76], [-3.05, 5.21, 8.16], [-0.96, 5.13, 8.22], [-4.21, 0.06, 8.6], [-0.12, 9.67, 8.86], [-0.94, 1.68, 9.32], [-3.23, 1.93, 9.44], [-3.81, 5.95, 9.97], [-6.1, 6.17, 9.99], [-0.55, 8.35, 10.41], [-3.07, 8.39, 10.43], [-6.12, 2.7, 11.45], [-3.64, 2.64, 11.52], [-3.04, 4.79, 11.81], [-0.79, 5.07, 11.85], [-6.12, 9.17, 12.45], [-3.86, 9.27, 12.71], [-3.1, 1.34, 13.05], [-1.04, 1.21, 13.21], [-4.11, 5.89, 13.48], [-0.02, 5.76, 13.64], [-0.79, 7.65, 13.98], [-3.04, 7.75, 14.24], [-3.86, 2.03, 14.84], [-6.12, 2.31, 14.88], [-0.56, 4.49, 15.19], [-3.06, 4.42, 15.27], [-6.14, 8.53, 16.24], [-3.64, 8.46, 16.32], [-3.04, 0.82, 16.63], [-0.79, 1.1, 16.67], [-6.12, 5.2, 17.27], [-3.86, 5.3, 17.53], [-3.1, 7.19, 17.87], [-1.04, 7.06, 18.03], [-4.11, 1.92, 18.3], [-0.02, 1.79, 18.46], [-0.79, 3.68, 18.8], [-3.04, 3.78, 19.06], [-3.86, 7.89, 19.66], [-6.16, 8.11, 19.77], [-0.58, 0.55, 20.03], [-3.11, 0.48, 20.18], [-6.05, 4.38, 21.1], [-3.61, 4.45, 21.19], [-3.05, 6.62, 21.42], [-0.83, 7.09, 21.36], [-6.13, 1.43, 22.13], [-3.87, 1.3, 22.47], [-3.13, 3.22, 22.85], [-1.07, 3.12, 22.98], [-4.01, 7.93, 23.03], [-0.15, 7.7, 23.18], [-0.83, 9.54, 23.76], [-3.06, 0.03, 24.5], [-5.98, 3.22, 25.6], [-8.99, 4.27, 24.61], [-0.93, 6.21, 24.37], [-5.72, 0.25, 25.18], [-11.94, 7.02, 7.12], [-9.65, 6.42, 6.56], [-9.18, 8.34, 7.58], [-7.11, 9.1, 7.08], [-12.02, 3.31, 8.52], [-9.95, 3.35, 7.76], [-9.2, 5.21, 8.16], [-7.11, 5.13, 8.22], [-10.35, 0.06, 8.6], [-6.26, 9.67, 8.86], [-7.09, 1.68, 9.32], [-9.38, 1.93, 9.44], [-9.96, 5.95, 9.97], [-12.25, 6.17, 9.99], [-6.69, 8.35, 10.41], [-9.22, 8.39, 10.43], [-12.26, 2.7, 11.45], [-9.79, 2.64, 11.52], [-9.19, 4.79, 11.81], [-6.93, 5.07, 11.85], [-12.27, 9.17, 12.45], [-10.01, 9.27, 12.71], [-9.25, 1.34, 13.05], [-7.19, 1.21, 13.21], [-10.26, 5.89, 13.48], [-6.17, 5.76, 13.64], [-6.93, 7.65, 13.98], [-9.19, 7.75, 14.24], [-10.01, 2.03, 14.84], [-12.27, 2.31, 14.88], [-6.71, 4.49, 15.19], [-9.21, 4.42, 15.27], [-12.28, 8.53, 16.24], [-9.79, 8.46, 16.32], [-9.19, 0.82, 16.63], [-6.93, 1.1, 16.67], [-12.27, 5.2, 17.27], [-10.01, 5.3, 17.53], [-9.25, 7.19, 17.87], [-7.19, 7.06, 18.03], [-10.26, 1.92, 18.3], [-6.17, 1.79, 18.46], [-6.93, 3.68, 18.8], [-9.19, 3.78, 19.06], [-10.01, 7.89, 19.66], [-12.23, 8.26, 19.6], [-6.69, 0.53, 20.03], [-9.22, 0.52, 20.18], [-0.13, 4.57, 21.17], [-9.91, 4.49, 21.04], [-9.23, 6.63, 21.48], [-6.95, 6.78, 21.56], [-0.1, 1.28, 22.15], [-10.13, 1.34, 22.43], [-9.43, 3.3, 22.67], [-7.31, 3.2, 22.87], [-10.33, 7.75, 23.16], [-5.99, 7.69, 23.15], [-7.08, 9.51, 23.29], [-9.29, 9.62, 24.04], [-12.01, 1.89, 25.64], [-3.78, 3.43, 24.97], [-6.3, 6.74, 25.13], [-10.86, 5.84, 24.92], [-3.41, 1.67, 38.24], [-7.49, 3.3, 37.03], [-4.01, 3.3, 36.39], [-5.94, 1.66, 35.93], [-2.64, 1.67, 35.01], [-6.42, 3.3, 34.0], [-3.11, 3.3, 33.17], [-4.99, 1.67, 32.69], [-1.67, 1.67, 31.86], [-5.45, 3.3, 30.82], [-2.14, 3.31, 29.99], [-4.03, 1.67, 29.49], [-6.83, 3.3, 28.72], [-4.49, 3.3, 27.63], [-7.39, 1.67, 26.95], [-3.06, 1.59, 26.31], [-9.56, 3.3, 38.24], [-1.34, 4.94, 37.03], [-10.16, 4.94, 36.39], [-12.09, 3.3, 35.93], [-8.79, 3.3, 35.01], [-0.27, 4.94, 34.0], [-9.26, 4.94, 33.17], [-11.14, 3.3, 32.69], [-7.81, 3.3, 31.86], [-11.62, 4.94, 30.82], [-8.28, 4.95, 30.0], [-10.17, 3.29, 29.56], [-0.71, 4.95, 28.69], [-10.66, 4.94, 27.75], [-1.23, 3.3, 26.89], [-9.21, 3.32, 26.57], [-3.41, 8.22, 38.24], [-7.49, 0.03, 37.03], [-4.01, 0.03, 36.39], [-5.94, 8.21, 35.93], [-2.64, 8.21, 35.01], [-6.42, 0.03, 34.0], [-3.11, 0.03, 33.17], [-4.99, 8.21, 32.69], [-1.67, 8.21, 31.86], [-5.45, 0.02, 30.81], [-2.14, 0.02, 29.99], [-4.02, 8.2, 29.49], [-6.81, 0.01, 28.69], [-4.45, 0.0, 27.64], [-7.49, 8.28, 26.84], [-3.01, 8.24, 26.36], [-9.56, 0.03, 38.24], [-1.34, 1.66, 37.03], [-10.16, 1.67, 36.39], [-12.09, 0.03, 35.93], [-8.79, 0.03, 35.01], [-0.27, 1.67, 34.0], [-9.26, 1.67, 33.17], [-11.14, 0.03, 32.69], [-7.81, 0.03, 31.86], [-11.62, 1.65, 30.81], [-8.27, 1.66, 30.01], [-10.17, 0.02, 29.52], [-0.75, 1.64, 28.67], [-10.7, 1.66, 27.69], [-1.13, 0.08, 26.72], [-9.29, 0.07, 26.29], [-3.41, 4.94, 38.24], [-7.49, 6.57, 37.03], [-4.01, 6.58, 36.39], [-5.94, 4.94, 35.93], [-2.64, 4.94, 35.01], [-6.42, 6.58, 34.0], [-3.11, 6.58, 33.17], [-4.99, 4.94, 32.69], [-1.67, 4.94, 31.86], [-5.46, 6.58, 30.8], [-2.14, 6.59, 29.98], [-4.03, 4.96, 29.47], [-6.83, 6.59, 28.64], [-4.48, 6.62, 27.6], [-7.32, 4.88, 26.86], [-3.04, 5.0, 26.41], [-9.56, 6.58, 38.24], [-1.34, 8.21, 37.03], [-10.16, 8.22, 36.39], [-12.09, 6.58, 35.93], [-8.79, 6.58, 35.01], [-0.27, 8.21, 34.0], [-9.26, 8.21, 33.17], [-11.14, 6.58, 32.69], [-7.81, 6.58, 31.86], [-11.62, 8.22, 30.81], [-8.28, 8.21, 29.99], [-10.18, 6.59, 29.55], [-0.69, 8.25, 28.62], [-10.62, 8.2, 27.66], [-1.16, 6.57, 26.81], [-9.21, 6.5, 26.54]], "relaxed_positions_A": [[-5.79, 7.02, 7.12], [-3.5, 6.42, 6.56], [-3.03, 8.34, 7.58], [-0.96, 9.1, 7.08], [-5.87, 3.31, 8.52], [-3.8, 3.35, 7.76], [-3.05, 5.21, 8.16], [-0.96, 5.13, 8.22], [-4.21, 0.06, 8.6], [-0.12, 9.67, 8.86], [-0.94, 1.68, 9.32], [-3.23, 1.93, 9.44], [-3.81, 5.95, 9.97], [-6.1, 6.17, 9.99], [-0.55, 8.35, 10.41], [-3.07, 8.39, 10.43], [-6.12, 2.7, 11.45], [-3.64, 2.64, 11.52], [-3.04, 4.79, 11.81], [-0.79, 5.07, 11.85], [-6.12, 9.17, 12.45], [-3.86, 9.27, 12.71], [-3.1, 1.34, 13.05], [-1.04, 1.21, 13.21], [-4.11, 5.89, 13.48], [-0.02, 5.76, 13.64], [-0.79, 7.65, 13.98], [-3.04, 7.75, 14.24], [-3.86, 2.03, 14.84], [-6.12, 2.31, 14.88], [-0.56, 4.49, 15.19], [-3.06, 4.42, 15.27], [-6.14, 8.53, 16.24], [-3.64, 8.46, 16.32], [-3.04, 0.82, 16.63], [-0.79, 1.1, 16.67], [-6.12, 5.2, 17.27], [-3.86, 5.3, 17.53], [-3.1, 7.19, 17.87], [-1.04, 7.06, 18.03], [-4.11, 1.92, 18.3], [-0.02, 1.79, 18.46], [-0.79, 3.68, 18.8], [-3.04, 3.78, 19.06], [-3.86, 7.89, 19.66], [-6.13, 8.21, 19.64], [-0.59, 0.54, 20.03], [-3.11, 0.5, 20.21], [-6.12, 4.4, 21.13], [-3.65, 4.42, 21.2], [-3.13, 6.63, 21.47], [-0.87, 7.05, 21.34], [-6.13, 1.44, 22.14], [-3.88, 1.25, 22.5], [-3.1, 3.22, 22.87], [-1.05, 3.11, 22.93], [-4.17, 7.83, 23.06], [-0.2, 7.66, 23.16], [-0.85, 9.51, 23.78], [-3.12, -0.21, 24.39], [-5.88, 3.2, 25.67], [-8.9, 4.25, 24.61], [-0.95, 6.16, 24.41], [-5.64, 0.1, 25.22], [-11.94, 7.02, 7.12], [-9.65, 6.42, 6.56], [-9.18, 8.34, 7.58], [-7.11, 9.1, 7.08], [-12.02, 3.31, 8.52], [-9.95, 3.35, 7.76], [-9.2, 5.21, 8.16], [-7.11, 5.13, 8.22], [-10.35, 0.06, 8.6], [-6.26, 9.67, 8.86], [-7.09, 1.68, 9.32], [-9.38, 1.93, 9.44], [-9.96, 5.95, 9.97], [-12.25, 6.17, 9.99], [-6.69, 8.35, 10.41], [-9.22, 8.39, 10.43], [-12.26, 2.7, 11.45], [-9.79, 2.64, 11.52], [-9.19, 4.79, 11.81], [-6.93, 5.07, 11.85], [-12.27, 9.17, 12.45], [-10.01, 9.27, 12.71], [-9.25, 1.34, 13.05], [-7.19, 1.21, 13.21], [-10.26, 5.89, 13.48], [-6.17, 5.76, 13.64], [-6.93, 7.65, 13.98], [-9.19, 7.75, 14.24], [-10.01, 2.03, 14.84], [-12.27, 2.31, 14.88], [-6.71, 4.49, 15.19], [-9.21, 4.42, 15.27], [-12.28, 8.53, 16.24], [-9.79, 8.46, 16.32], [-9.19, 0.82, 16.63], [-6.93, 1.1, 16.67], [-12.27, 5.2, 17.27], [-10.01, 5.3, 17.53], [-9.25, 7.19, 17.87], [-7.19, 7.06, 18.03], [-10.26, 1.92, 18.3], [-6.17, 1.79, 18.46], [-6.93, 3.68, 18.8], [-9.19, 3.78, 19.06], [-10.01, 7.89, 19.66], [-12.24, 8.24, 19.61], [-6.72, 0.56, 20.05], [-9.25, 0.51, 20.2], [-0.13, 4.57, 21.13], [-9.92, 4.5, 21.05], [-9.26, 6.66, 21.46], [-6.97, 6.83, 21.28], [-0.09, 1.22, 22.18], [-10.13, 1.31, 22.45], [-9.46, 3.3, 22.7], [-7.37, 3.22, 22.92], [-10.38, 7.71, 23.17], [-6.24, 7.57, 23.08], [-7.12, 9.46, 23.24], [-9.31, 9.62, 24.05], [-11.93, 1.86, 25.66], [-3.7, 3.45, 24.99], [-5.9, 6.58, 25.67], [-10.9, 6.02, 25.11], [-3.31, 1.67, 38.33], [-7.39, 3.31, 37.11], [-3.92, 3.31, 36.47], [-5.84, 1.67, 36.01], [-2.55, 1.67, 35.09], [-6.32, 3.31, 34.08], [-3.01, 3.31, 33.25], [-4.9, 1.67, 32.77], [-1.57, 1.67, 31.95], [-5.36, 3.31, 30.9], [-2.04, 3.31, 30.07], [-3.92, 1.68, 29.58], [-6.75, 3.29, 28.8], [-4.42, 3.3, 27.7], [-7.31, 1.66, 26.97], [-3.01, 1.62, 26.37], [-9.46, 3.31, 38.33], [-1.24, 4.94, 37.11], [-10.06, 4.95, 36.47], [-11.99, 3.31, 36.01], [-8.69, 3.31, 35.09], [-0.17, 4.95, 34.08], [-9.16, 4.95, 33.25], [-11.04, 3.31, 32.77], [-7.72, 3.31, 31.95], [-11.53, 4.95, 30.88], [-8.2, 4.94, 30.08], [-10.09, 3.29, 29.61], [-0.62, 4.96, 28.72], [-10.54, 4.96, 27.81], [-1.14, 3.28, 26.93], [-9.13, 3.33, 26.58], [-3.31, 8.22, 38.33], [-7.39, 0.03, 37.11], [-3.92, 0.04, 36.47], [-5.84, 8.22, 36.01], [-2.55, 8.22, 35.09], [-6.32, 0.03, 34.08], [-3.01, 0.04, 33.25], [-4.9, 8.22, 32.77], [-1.57, 8.22, 31.95], [-5.37, 0.03, 30.88], [-2.04, 0.03, 30.07], [-3.92, 8.22, 29.58], [-6.75, 0.02, 28.75], [-4.4, 0.04, 27.75], [-7.28, 8.2, 26.92], [-2.97, 8.3, 26.42], [-9.46, 0.04, 38.33], [-1.24, 1.67, 37.11], [-10.06, 1.67, 36.47], [-11.99, 0.03, 36.01], [-8.69, 0.04, 35.09], [-0.17, 1.67, 34.08], [-9.16, 1.67, 33.25], [-11.04, 0.03, 32.77], [-7.72, 0.04, 31.95], [-11.52, 1.66, 30.88], [-8.19, 1.65, 30.08], [-10.09, 0.03, 29.57], [-0.64, 1.66, 28.74], [-10.61, 1.66, 27.7], [-1.06, 0.12, 26.76], [-9.15, -0.0, 26.32], [-3.31, 4.95, 38.33], [-7.39, 6.58, 37.11], [-3.92, 6.58, 36.47], [-5.84, 4.95, 36.01], [-2.55, 4.95, 35.09], [-6.32, 6.58, 34.08], [-3.01, 6.58, 33.25], [-4.9, 4.95, 32.77], [-1.57, 4.95, 31.95], [-5.36, 6.59, 30.89], [-2.03, 6.6, 30.06], [-3.93, 4.96, 29.57], [-6.75, 6.58, 28.78], [-4.41, 6.61, 27.67], [-7.21, 4.9, 26.93], [-2.95, 4.95, 26.48], [-9.46, 6.58, 38.33], [-1.24, 8.22, 37.11], [-10.06, 8.22, 36.47], [-11.99, 6.58, 36.01], [-8.69, 6.58, 35.09], [-0.17, 8.22, 34.08], [-9.16, 8.22, 33.25], [-11.04, 6.58, 32.77], [-7.72, 6.58, 31.95], [-11.53, 8.23, 30.87], [-8.2, 8.22, 30.07], [-10.09, 6.59, 29.61], [-0.61, 8.26, 28.68], [-10.53, 8.21, 27.72], [-1.16, 6.61, 26.88], [-9.09, 6.52, 26.56]], "largest_force_eV_per_A": 0.07}, "notes_on_the_results": {"warnings": ["The Fermi level has reached r²SCAN's own valence band, whose carriers hold it back, so the barriers are less sure. The edges are read just behind the relaxed atoms.", "The joined cell has rearranged, moving an atom of Ag in AgCu₂PS₄ by 4.5 Å, and another search could end elsewhere.", "The crystals have begun to react or mix, and the values include that. These atoms have lost at least half of their shortest bonds to their own crystal, and are bonded to the other: 2 S of AgCu₂PS₄ (from P to Nb), 2 Cu of AgCu₂PS₄ (from S to P) and 2 S of AgCu₂PS₄ (from Cu to Nb)."]}, "run_times": ["structure search with the learned potential PET-MAD and D3 (224 atoms): 1,022 s on 16 vCPUs (AMD EPYC).", "r²SCAN+rVV10 potentials and edges of a bulk crystal in our DFT code (16 atoms): 9 s on 16 vCPUs (AMD EPYC).", "HSE06 band edges of a bulk crystal in our DFT code (16 atoms): 15 s on 16 vCPUs (AMD EPYC).", "r²SCAN+rVV10 relaxation of a slab in our DFT code, 5 runs (96 to 224 atoms): 137 to 2,275 s each on 16 vCPUs (Intel Xeon).", "r²SCAN+rVV10 single point of a slab in our DFT code, 2 runs (224 atoms): 656 to 686 s each on 60 vCPUs (Intel Xeon).", "r²SCAN+rVV10 single point of a slab in our DFT code, 3 runs (96 to 128 atoms): 161 to 623 s each on 16 vCPUs (Intel Xeon)."]}